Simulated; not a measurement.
{"formula": "Zr5Ir2", "space_group": "C2/c", "property": "plasma frequency and Fermi velocity", "method": {"name": "r²SCAN", "program": "The DFT code and BoltzTraP2 26.3.1", "known_error": "In our tests on 28 metals, its plasma frequencies missed the measured ones by 13% in the median and were mostly too high, most of all in the magnets Fe and FeSn, at 1.7 and 2.6 times the measured."}, "notes": ["BoltzTraP2 interpolated the bands from 1504 irreducible k-points. The sums over the Fermi surface are at 300 K, without spin–orbit coupling. The plasma frequency is Drude's, unscreened. All electrons are taken to have one mean free path λ, which isn't calculated. Correlations that make electrons heavier are left out."], "structure": {"cell": {"a": 15.271, "b": 6.158, "c": 6.467, "beta": 95.28}, "sites": [["Zr", "4e", 0, 0.0547, 0.25], ["Zr", "8f", 0.0919, 0.3794, 0.9402], ["Zr", "8f", 0.2234, 0.067, 0.2966], ["Ir", "8f", 0.1127, 0.2123, 0.5649]], "relaxed_in": "r²SCAN", "starting_structure": "a guess, made by putting other elements into a known structure and scaling its cell"}, "values": {"plasma_frequency_eV": 1.87, "rms_fermi_velocity_1e5_m_per_s": 2.03, "resistivity_times_mean_free_path_1e-16_ohm_m2": 31.8, "lowest_plasma_frequency_eV": 1.32, "highest_plasma_frequency_eV": 2.28, "resistivity_times_mean_free_path_along_best_axis_1e-16_ohm_m2": 23.1, "resistivity_times_mean_free_path_along_worst_axis_1e-16_ohm_m2": 51.8}, "ground_state": {"method": "r²SCAN", "program": "dft", "energy_above_hull_meV_per_atom": 82, "magnetic_order": "none"}, "notes_on_the_results": {"notes": ["The plasma frequency is 2.28 eV at 2° from the normal to the ab plane, 1.90 at 2° from a and 1.32 along b, with a root mean square of 1.87. On their own k-mesh, these sums have 0.70 states per eV and atom at the Fermi level.", "The resistivity times λ is 23.1 × 10⁻¹⁶ Ω m² normal to the ab plane, 31.4 along a and 51.8 along b, with a harmonic mean of 31.8."]}, "run_times": {"this_property": ["r²SCAN single point with band energies, 8 runs (14 atoms, 162 k-points): from 19 s (bands at 208 k-points) to 64 s (bands at 752 k-points) on 16 vCPUs, summing to 5.1 min.", "BoltzTraP2, band interpolation and Boltzmann transport, 4 runs (14 atoms, 10 bands): from 3 s (69 irreducible k-points) to 10 s (1,504 irreducible k-points) on 4 vCPUs (AMD EPYC), summing to 20 s.", "Together these used 83 vCPU-minutes."]}}